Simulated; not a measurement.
{"formula": "Rb4RhGeCl12", "space_group": "P4/mmm", "property": "effective masses", "method": {"name": "r²SCAN+rVV10 without spin–orbit coupling or phonons, as the bare bands' conductivity masses, averaged over each edge's carriers at 300 K", "program": "The DFT code and BoltzTraP2 26.3.1"}, "notes": ["A carrier's mass is the harmonic mean over directions.", "The distance to the next band is the least at one k-point, among the states within 0.1 eV of the edge.", "Spin–orbit coupling splits a degenerate valence top, and can make the holes' density-of-states mass lighter.", "The moments are held in their order, which a real crystal may have lost at 300 K. Another order, even of nearly the same energy, can halve or double a heavy mass.", "Values are capped at 50 mₑ. A heavier mass is only rough, and the interpolation's noise can make it far too light.", "The calculated cell is nearly 8 copies of a smaller one. That folds the bands, so the next band can be the same one, brought from another wavevector.", "The remaining notes are on the crystal's structure and ground state.", "Without a U, the gap in r²SCAN+rVV10 of a compound with moments on an open d shell can be several times too narrow.", "r²SCAN+rVV10 can choose the wrong magnetic order, or give one to a crystal that really has none."], "caution": "Some of these results are doubtful; see the notes after them.", "structure": {"cell": {"a": 6.862, "c": 10.001}, "sites": [["Rb", "4i", 0, 0.5, 0.2522], ["Rh", "1a", 0, 0, 0], ["Ge", "1d", 0.5, 0.5, 0.5], ["Cl", "2g", 0, 0, 0.2352], ["Cl", "2h", 0.5, 0.5, 0.268], ["Cl", "4j", 0.2385, 0.2385, 0], ["Cl", "4k", 0.263, 0.263, 0.5]], "relaxed_in": "r²SCAN+rVV10", "starting_structure": "a guess, made by putting other elements into another crystal's structure, and relaxing or resizing it with learned potentials"}, "values": {"electron_mass_mₑ": 10, "electron_masses_by_direction_mₑ": {"in the ab plane": 6.9, "along c": "over 50"}, "electron_density_of_states_mass_mₑ": 6.3, "effective_density_of_conduction_states_at_300_K_per_cm3": 4e+20, "distance_to_the_next_conduction_band_of_its_spin_eV": 1.6, "hole_mass_mₑ": "over 50", "hole_masses_by_direction_mₑ": {"in the ab plane": "over 50", "along c": "over 50"}, "hole_density_of_states_mass_mₑ": 23, "effective_density_of_valence_states_at_300_K_per_cm3": 2.8e+21, "distance_to_the_next_valence_band_of_its_spin_eV": 0.0}, "ground_state": {"method": "r²SCAN+rVV10", "program": "dft", "energy_above_hull_meV_per_atom": 0, "magnetic_order": "antiferromagnetic"}, "notes_on_the_results": {"notes": ["Electrons: 6.89 mₑ in the ab plane and over 100000 along c, with a harmonic mean of 10.3. Their density-of-states mass, with all bands and valleys, is 6.35 mₑ. At the edge's own wavevector, the next band of its spin lies 2.13 eV higher. Among the states within 0.1 eV of the edge, that vertical distance falls to about 1.60 eV.", "Holes: 120 mₑ in the ab plane and 190 along c, with a harmonic mean of 140. Their density-of-states mass, with all bands and valleys, is 23.0 mₑ. Two bands of one spin meet at the edge, to within 5 meV.", "The gap of these bands, 0.31 eV, is well under HSE06's, 1.46, so their edges may be other states than the real ones, or have other shapes.", "The remaining notes are on the crystal's structure and ground state.", "The ground state leaves out spin–orbit coupling, which is strong on Rh, and can change or remove the moments, and with them the order and any gap."], "on_the_method": {"known_error": "We have no test on magnets or on bands as narrow as its electrons' and holes', whose masses depend strongly on the functional, and whose real carriers often hop as small polarons."}}, "run_times": {"this_property": ["r²SCAN+rVV10 single point with band energies, 8 runs (36 atoms, 245 k-points, spin-polarised): from 26 s (bands at 10 k-points) to 6.7 min (bands at 160 k-points) on 16 vCPUs, summing to 24 min.", "BoltzTraP2, band interpolation and Boltzmann transport (36 atoms, 22 bands, 65 irreducible k-points): 3 s on 4 vCPUs (AMD EPYC).", "Together these used 6.4 vCPU-hours."]}}